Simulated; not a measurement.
{"series": "Competing phases: a (hkl) superlattice of perovskite SrTiO₃ and CaTiO₃, with 1 and 1 planes of cations in turn, stress-free", "what_changes": "the layers' plane", "about": "These values are gathered from the members' own records, and the series may have further members that aren't given here. A pair of members is compared in the methods that have both. The methods disagree on it if two put it in opposite orders, each by more than any stated margin, and it's otherwise too close to tell if one is within that margin. Signs are counted likewise. A percentage is null where the mean size is within the margin. Agreement between methods doesn't show that they're right.", "quantities": [{"quantity": "its energy over the compounds into which it could split, in meV per formula unit", "methods_and_checks": ["DFT in VASP at 0 K, in small ordered cells, from structures that the learned potential PET-MAD proposed. Each functional has its own relaxations, but for HSE06, which is on the r²SCAN+rVV10 structures. For such cells it has no check against measurements."], "members": [{"member": "(001)", "r²SCAN+rVV10": 70.4, "PBEsol": 61.4, "LDA": 69.3, "HSE06": 60.1}, {"member": "(110)", "r²SCAN+rVV10": 47.2, "PBEsol": 35.3, "LDA": 45.7, "HSE06": 39.3}, {"member": "(111)", "r²SCAN+rVV10": 73.2, "PBEsol": 62.5, "LDA": 67.8, "HSE06": 65.8}], "agreement": {"margin": 1.5, "all methods": {"on_each_member's_sign": {"agree": 3, "disagree": 0}, "on_each_pair's_order": {"agree": 2, "disagree": 0, "too_close_to_tell": 1}}, "PBEsol against r²SCAN+rVV10": {"on_each_member's_sign": {"agree": 3, "disagree": 0}, "on_each_pair's_order": {"agree": 2, "disagree": 0, "too_close_to_tell": 1}, "mean_difference": -10.5, "mean_absolute_difference_as_percent_of_the_mean_size": 16.6, "mean_absolute_difference_in_changes_between_members_as_percent_of_their_mean_size": 11.2}, "LDA against r²SCAN+rVV10": {"on_each_member's_sign": {"agree": 3, "disagree": 0}, "on_each_pair's_order": {"agree": 2, "disagree": 0, "too_close_to_tell": 1}, "mean_difference": -2.67, "mean_absolute_difference_as_percent_of_the_mean_size": 4.2, "mean_absolute_difference_in_changes_between_members_as_percent_of_their_mean_size": 16.5}, "HSE06 against r²SCAN+rVV10": {"on_each_member's_sign": {"agree": 3, "disagree": 0}, "on_each_pair's_order": {"agree": 3, "disagree": 0}, "mean_difference": -8.53, "mean_absolute_difference_as_percent_of_the_mean_size": 13.4, "mean_absolute_difference_in_changes_between_members_as_percent_of_their_mean_size": 11.2}}}]}